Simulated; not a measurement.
{"series": "The (110) films of CoSi2 (fluorite), with F on the upper face", "what_changes": "the thickness", "about": "These values are gathered from the members' own records, and the series may have further members that aren't given here. A pair of members is compared in the methods that have both. The methods disagree on it if two put it in opposite orders, each by more than any stated margin, and it's otherwise too close to tell if one is within that margin. Signs are counted likewise. A percentage is null where the mean size is within the margin. Agreement between methods doesn't show that they're right.", "quantities": [{"quantity": "the ballistic conductance per area along [1-10], in 1/(fΩ m²)", "methods_and_checks": ["Plane-wave DFT in VASP, for perfect, free-standing cuts through the crystal, relaxed in r²SCAN, and scaled to each other method's lattice. The cover has one atom in each repeat of the bare film, or 5.0 per nm². It's perfectly ordered, so it changes the bands but scatters nothing. Its atoms lie 3.8 Å apart, in rows that are 5.3 Å apart and run at 0° to [1-10] and 90° to [001]. Sizes are nominal. The ballistic conductance counts the open channels at 300 K, and isn't a resistivity. It hasn't been checked against measurements."], "members": [{"member": "0.75 nm, of Co4FSi8", "r²SCAN": 0.554, "PBEsol": 0.558, "RPBE": 0.539}, {"member": "1.13 nm, of Co6FSi12", "r²SCAN": 0.578, "PBEsol": 0.568, "RPBE": 0.552}], "agreement": {"margin": 0.02, "all methods": {"on_each_member's_sign": {"agree": 2, "disagree": 0}, "on_each_pair's_order": {"agree": 0, "disagree": 0, "too_close_to_tell": 1}}, "PBEsol against r²SCAN": {"on_each_member's_sign": {"agree": 2, "disagree": 0}, "on_each_pair's_order": {"agree": 0, "disagree": 0, "too_close_to_tell": 1}, "mean_difference": -0.003, "mean_absolute_difference_as_percent_of_the_mean_size": 1.2, "mean_absolute_difference_in_changes_between_members_as_percent_of_their_mean_size": 58.3}, "RPBE against r²SCAN": {"on_each_member's_sign": {"agree": 2, "disagree": 0}, "on_each_pair's_order": {"agree": 0, "disagree": 0, "too_close_to_tell": 1}, "mean_difference": -0.0205, "mean_absolute_difference_as_percent_of_the_mean_size": 3.6, "mean_absolute_difference_in_changes_between_members_as_percent_of_their_mean_size": 45.8}}}, {"quantity": "the ballistic conductance per area along [001], in 1/(fΩ m²)", "methods_and_checks": ["Plane-wave DFT in VASP, for perfect, free-standing cuts through the crystal, relaxed in r²SCAN, and scaled to each other method's lattice. The cover has one atom in each repeat of the bare film, or 5.0 per nm². It's perfectly ordered, so it changes the bands but scatters nothing. Its atoms lie 3.8 Å apart, in rows that are 5.3 Å apart and run at 0° to [1-10] and 90° to [001]. Sizes are nominal. The ballistic conductance counts the open channels at 300 K, and isn't a resistivity. It hasn't been checked against measurements."], "members": [{"member": "0.75 nm, of Co4FSi8", "r²SCAN": 0.326, "PBEsol": 0.337, "RPBE": 0.331}, {"member": "1.13 nm, of Co6FSi12", "r²SCAN": 0.375, "PBEsol": 0.39, "RPBE": 0.376}], "agreement": {"margin": 0.02, "all methods": {"on_each_member's_sign": {"agree": 2, "disagree": 0}, "on_each_pair's_order": {"agree": 1, "disagree": 0}}, "PBEsol against r²SCAN": {"on_each_member's_sign": {"agree": 2, "disagree": 0}, "on_each_pair's_order": {"agree": 1, "disagree": 0}, "mean_difference": 0.013, "mean_absolute_difference_as_percent_of_the_mean_size": 3.7, "mean_absolute_difference_in_changes_between_members_as_percent_of_their_mean_size": 8.2}, "RPBE against r²SCAN": {"on_each_member's_sign": {"agree": 2, "disagree": 0}, "on_each_pair's_order": {"agree": 1, "disagree": 0}, "mean_difference": 0.003, "mean_absolute_difference_as_percent_of_the_mean_size": 0.9, "mean_absolute_difference_in_changes_between_members_as_percent_of_their_mean_size": 8.2}}}, {"quantity": "the adsorption energy over half a molecule, in eV", "methods_and_checks": ["Plane-wave DFT in VASP, for perfect, free-standing cuts through the crystal, relaxed in r²SCAN, and scaled to each other method's lattice. The cover has one atom in each repeat of the bare film, or 5.0 per nm². It's perfectly ordered, so it changes the bands but scatters nothing. Its atoms lie 3.8 Å apart, in rows that are 5.3 Å apart and run at 0° to [1-10] and 90° to [001]. Sizes are nominal. The ballistic conductance counts the open channels at 300 K, and isn't a resistivity. It hasn't been checked against measurements."], "members": [{"member": "0.75 nm, of Co4FSi8", "r²SCAN": -3.89, "PBEsol": -3.74, "RPBE": -3.51}, {"member": "1.13 nm, of Co6FSi12", "r²SCAN": -3.87, "PBEsol": -3.71, "RPBE": -3.49}], "agreement": {"margin": 0.03, "all methods": {"on_each_member's_sign": {"agree": 2, "disagree": 0}, "on_each_pair's_order": {"agree": 0, "disagree": 0, "too_close_to_tell": 1}}, "PBEsol against r²SCAN": {"on_each_member's_sign": {"agree": 2, "disagree": 0}, "on_each_pair's_order": {"agree": 0, "disagree": 0, "too_close_to_tell": 1}, "mean_difference": 0.155, "mean_absolute_difference_as_percent_of_the_mean_size": 4.0, "mean_absolute_difference_in_changes_between_members_as_percent_of_their_mean_size": null}, "RPBE against r²SCAN": {"on_each_member's_sign": {"agree": 2, "disagree": 0}, "on_each_pair's_order": {"agree": 0, "disagree": 0, "too_close_to_tell": 1}, "mean_difference": 0.38, "mean_absolute_difference_as_percent_of_the_mean_size": 9.8, "mean_absolute_difference_in_changes_between_members_as_percent_of_their_mean_size": null}}}]}